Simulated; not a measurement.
{"formula": "FrYMnSe3", "space_group": "Cmcm", "property": "Bader charges", "method": {"name": "r²SCAN+rVV10, with Bader's analysis of the density", "program": "our DFT code", "known_error": "In our tests on over 100 crystals, our DFT code's and VASP's mean charges of an element differed by 0.01 e in the median, and by about 0.3 e at most, in perchlorates, where our DFT code's match a calculation with all the electrons."}, "notes": ["A Bader charge is not an oxidation state: in a salt it's usually smaller, and in an alloy it also counts how the atoms share the space.", "Our own script averages the atoms' charges, and gives any maximum of the density on a bond between two like atoms of a non-metal or metalloid to those atoms.", "The values leave out spin–orbit coupling.", "The remaining notes are on the crystal's structure and ground state.", "Nearly all the compounds of Fr from which the hull is built are copies of like elements' compounds, so a missing competing phase is likelier than usual.", "Without a U, the gap in r²SCAN+rVV10 of a compound with moments on an open d shell can be several times too narrow.", "r²SCAN+rVV10 can choose the wrong magnetic order, or give one to a crystal that really has none."], "structure": {"cell": {"a": 4.178, "b": 16.089, "c": 11.035}, "sites": [["Fr", "4c", 0, 0.2606, 0.25], ["Y", "4a", 0, 0, 0], ["Mn", "4c", 0, 0.5407, 0.25], ["Se", "4c", 0, 0.9492, 0.25], ["Se", "8f", 0, 0.3828, 0.5545]], "relaxed_in": "r²SCAN+rVV10", "starting_structure": "a guess, made by putting other elements into another crystal's structure, with its cell estimated from like compounds, by learned potentials and a fit to DFT's volumes"}, "values": {"mean_charges_e": {"Fr": 0.81, "Y": 1.96, "Mn": 1.03, "Se": -1.27}, "mean_basin_volumes_Å3": {"Fr": 42.0, "Y": 15.1, "Mn": 14.3, "Se": 38.0}}, "ground_state": {"method": "r²SCAN+rVV10", "program": "our DFT code", "energy_above_hull_meV_per_atom": 0, "magnetic_order": "antiferromagnetic"}, "run_times": {"this_property": ["Our DFT code, r²SCAN+rVV10 single point with Bader charges (24 atoms, 60 k-points, spin-polarised): 2.5 min on 16 vCPUs (Intel Xeon)."]}}